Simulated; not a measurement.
{"material": "I4/mcm Ba₃SiO₅(112) on F-43m NbRuSb(110)", "family": "junctions of semiconductors and insulators", "design": {"substrate": "NbRuSb", "film": "Ba3SiO5", "fit": 1}, "method": "One abrupt interface between two stoichiometric slabs in vacuum, at 0 K, with the film strained to the substrate. Indices are on the axes of each space group's standard setting. Each crystal was relaxed beforehand in r²SCAN+rVV10 in VASP. The learned potential PET-MAD ranked its faces and endings, and with D3 chose the arrangement, and but for magnetic metals and some other magnets set the film's thinning and inner displacements and each slab's far face, which DFT holds as they are. r²SCAN+rVV10 in our DFT code (PAW, 480 eV, dipole correction) relaxed up to 6 Å on each side of the interface, and the same atoms of each slab alone, for up to three pairs of endings. The values are those of the pair with the highest work of separation less the cost of its two cuts, which is the potential's less what the bare slabs gain in DFT. Band edges are those of the unstrained bulk crystals in HSE06, plus any spin–orbit shift from r²SCAN in VASP, lined up by the atoms' potentials in each slab's middle, and followed to the interface along any field there.", "check_against_measurements": {"summary": "The valence offsets were compared with published measurements on 103 pairs, whatever face was measured, and the conduction offsets on 40, many of them derived from measured gaps. They were 0.91 and 0.93 eV off (root mean square). Half of the valence offsets were within 0.38 eV, but 19 missed by over 1 eV, and the worst by 3.9 eV. Sorted afterwards, those with a face that is said to be made neutral by a partly filled plane, or with a warning of a field, did no better than predicting no change, and those with a gap of over 6 eV were about 1.2 eV off. The work and the dipole are unchecked. About a fifth of the library was added after this comparison: most of its magnets, ordered alloys and semimetals, every crystal of over 24 atoms, and those with Pr, Nd or a noble gas.", "properties": {"valence offset": {"bar": "missed, with a mean error in a change of 0.92 eV, against a bar of 0.35 and 1.76 for predicting no change", "least_change_taken_as_resolved": "0.95 eV"}, "conduction offset": {"bar": "missed, with a mean error in a change of 0.70 eV, against a bar of 0.35 and 1.42 for predicting no change", "least_change_taken_as_resolved": "0.95 eV"}}}, "known_limit": "Our DFT code often warns that a k-mesh, which is shifted off Γ, lacks the crystal's symmetry. For 107 bulk crystals with that warning, the HSE06 gaps were within 0.1 eV of VASP's. Its effect on the slabs is untested.", "warnings": ["Nothing tests how far the two crystals would react in time, or whether this interface could be grown. Other faces, endings or oxygen contents can give very different values."], "caution": "Some of these results are doubtful; see the notes after them.", "substrate": {"formula": "NbRuSb", "space_group": "F-43m", "lattice_lengths_A": [6.15, 6.15, 6.15], "face": "(110)", "cells_in_the_ending": 1, "outer_planes_before_relaxing": "NbRuSb, NbRuSb at 2.2 Å", "on_the_relaxed_bare_face": "each element's outermost atom lies at a depth of 0.0 Å for Sb, 0.4 Å for Nb and 0.4 Å for Ru", "hse06_gap_eV": 0.99, "r2scan_rvv10_gap_without_spin_orbit_coupling_eV": 0.56, "spin_orbit_coupling_included": true, "bare_ionisation_energy_eV": 4.67, "bare_electron_affinity_eV": 3.67}, "film": {"formula": "Ba3SiO5", "space_group": "I4/mcm", "lattice_lengths_A": [7.252, 7.252, 11.241], "face": "(112)", "cells_in_the_ending": 1, "outer_planes_before_relaxing": "Ba₂O, BaO₂ at 1.3 Å, O at 1.6 Å, Si₂O₂ at 1.9 Å (the cut goes through a plane of Ba₄O₂, and leaves it partly filled, with Ba₂O)", "on_the_relaxed_bare_face": "each element's outermost atom lies at a depth of 0.0 Å for Ba, 0.1 Å for O and 1.6 Å for Si", "note": "The lattice lengths are the unstrained crystal's, and the bare levels the strained film's.", "hse06_gap_eV": 4.94, "r2scan_rvv10_gap_without_spin_orbit_coupling_eV": 3.93, "spin_orbit_coupling_included": true, "bare_ionisation_energy_eV": 3.36, "bare_electron_affinity_eV": -1.58}, "fit": "1 cell of Ba₃SiO₅(112) on 3 of NbRuSb(110), with [11-1] along [1-1-2], in 80.2 Å² and 189 atoms; the film is strained by +3.9% and −1.0% in the plane and −0.7% along its normal", "values": {"valence_offset_eV": -2.59, "conduction_offset_eV": 1.36, "work_of_separation_J_per_m2": 1.35, "shortest_distance_across_A": 1.88, "interface_dipole_eV": -3.9, "alignment": "straddling (type I), with the lower conduction edge in NbRuSb and the higher valence edge in NbRuSb"}, "standard_errors": {}, "definitions": {"valence_offset_eV": "The film's valence edge less the substrate's.", "conduction_offset_eV": "The film's conduction edge less the substrate's.", "work_of_separation_J_per_m2": "The energy to part the interface into two relaxed slabs, with the film still strained.", "shortest_distance_across_A": "The shortest distance between an atom of the substrate and one of the film.", "interface_dipole_eV": "How far joining raises the film's levels against the substrate's, from where a common vacuum level puts them."}, "search": ["the learned potential PET-MAD, with D3's dispersion, relaxed 32 placings, and has a work of separation of 1.43 J/m² for this one", "NbRuSb ends, before relaxing and in one cell of its face, in NbRuSb, NbRuSb at 2.2 Å", "Ba₃SiO₅ ends, before relaxing and in one cell of its face, in Ba₂O, BaO₂ at 1.3 Å, O at 1.6 Å, Si₂O₂ at 1.9 Å (the cut goes through a plane of Ba₄O₂, and leaves it partly filled, with Ba₂O)"], "other_endings": [], "bonding": "shortest distance across 1.88 Å (O–Nb, the film's atom first); contacts within 1.17 times their covalent radii and 0.7 Å of both atoms' shortest: O–Nb 3.7 per nm² at 1.88–2.14 Å, Ba–Ru 3.7 per nm² at 3.18–3.66 Å, Ba–Sb 6.2 per nm² at 3.20–3.69 Å", "structure": {"cell_A": [[4.349, 6.15, 0.0], [-8.697, 6.15, 0.0], [0.0, 0.0, 56.0]], "symbols": "Nb Ru Sb Nb Ru Sb Nb Ru Sb Nb Ru Sb Nb Ru Sb Nb Ru Sb Nb Ru Sb Nb Ru Sb Nb Ru Sb Nb Ru Sb Nb Ru Sb Nb Ru Sb Nb Ru Sb Nb Ru Sb Nb Ru Sb Nb Ru Sb Nb Ru Sb Nb Ru Sb Nb Ru Sb Nb Ru Sb Nb Ru Sb Nb Ru Sb Nb Ru Sb Nb Ru Sb Nb Ru Sb Nb Ru Sb Nb Ru Sb Nb Ru Sb Nb Ru Sb Nb Ru Sb Nb Ru Sb Nb Ru Sb Nb Ru Sb Ba Ba O O O Ba O Si Si O O O Ba O O O Ba Ba Ba Ba O O O Ba O Si Si O O O Ba O O O Ba Ba Ba Ba O O O Ba O Si Si O O O Ba O O O Ba Ba Ba Ba O O O Ba O Si Si O O O Ba O O O Ba Ba Ba Ba O O O Ba O Si Si O O O Ba O O O Ba Ba", "substrate_atoms": 99, "positions_from_the_learned_potential_A": [[-0.0, 6.2, 7.2], [-2.17, 7.69, 7.22], [-4.35, 9.34, 6.91], [-2.17, 9.21, 9.17], [-4.35, 4.67, 9.23], [-2.17, 6.14, 9.29], [-4.35, 6.16, 11.43], [-2.18, 7.69, 11.43], [-4.35, 3.08, 11.39], [-2.17, 9.22, 13.58], [-4.35, 10.76, 13.58], [-2.17, 6.15, 13.58], [-4.35, 6.15, 15.75], [-2.17, 7.69, 15.75], [-4.35, 9.22, 15.75], [-2.17, 9.22, 17.93], [-4.35, 10.76, 17.93], [-2.17, 6.15, 17.93], [-4.35, 6.15, 20.1], [-2.17, 7.69, 20.1], [-4.35, 9.22, 20.1], [-2.17, 9.22, 22.28], [-4.35, 10.76, 22.28], [-2.17, 6.15, 22.28], [-4.35, 6.16, 24.45], [-2.17, 7.69, 24.44], [-4.34, 9.22, 24.44], [-2.12, 9.23, 26.58], [-4.35, 10.8, 26.56], [-2.17, 6.13, 26.62], [-4.39, 6.42, 28.77], [-2.1, 7.65, 28.68], [-4.18, 9.29, 28.68], [-4.35, 6.2, 7.2], [-6.52, 7.69, 7.22], [-0.0, 3.19, 6.91], [-6.52, 9.21, 9.17], [-4.35, 10.82, 9.23], [-6.52, 6.14, 9.29], [0.0, 0.01, 11.43], [-6.52, 7.69, 11.43], [-4.35, 9.23, 11.39], [-6.52, 9.22, 13.58], [0.0, 4.61, 13.58], [-6.52, 6.15, 13.58], [0.0, 0.0, 15.75], [-6.52, 7.69, 15.75], [-0.0, 3.07, 15.75], [2.17, 3.07, 17.93], [0.0, 4.61, 17.93], [-6.52, 6.15, 17.93], [0.0, 0.0, 20.1], [-6.52, 7.69, 20.1], [0.0, 3.07, 20.1], [2.17, 3.07, 22.28], [0.0, 4.61, 22.28], [-6.52, 6.15, 22.28], [-0.01, 0.01, 24.45], [-6.52, 7.69, 24.42], [-0.01, 3.07, 24.45], [2.16, 3.1, 26.6], [-0.0, 4.64, 26.61], [-6.54, 6.13, 26.59], [-0.04, 0.18, 28.87], [-6.5, 7.76, 28.59], [-0.09, 3.14, 28.83], [-0.0, 0.06, 7.2], [-2.17, 1.54, 7.22], [-4.35, 3.19, 6.91], [-2.17, 3.06, 9.17], [0.0, 4.67, 9.23], [2.17, 6.14, 9.29], [0.0, 6.16, 11.43], [-2.18, 1.54, 11.43], [-0.0, 3.08, 11.39], [-2.17, 3.07, 13.58], [-4.35, 4.61, 13.58], [2.17, 6.15, 13.58], [-0.0, 6.15, 15.75], [2.17, 7.69, 15.75], [-4.35, 3.07, 15.75], [-2.17, 3.07, 17.93], [-4.35, 4.61, 17.93], [2.17, 6.15, 17.93], [-0.0, 6.15, 20.1], [2.17, 7.69, 20.1], [0.0, 9.22, 20.1], [-2.17, 3.07, 22.28], [-4.35, 4.61, 22.28], [2.17, 6.15, 22.28], [0.0, 6.14, 24.46], [2.17, 7.69, 24.44], [-4.34, 3.08, 24.43], [-2.2, 3.1, 26.62], [-4.36, 4.65, 26.6], [2.16, 6.14, 26.62], [0.04, 6.26, 28.92], [2.1, 7.73, 28.66], [-4.39, 3.22, 28.89], [-6.51, 9.21, 48.92], [-1.09, 8.77, 49.09], [-4.01, 8.34, 48.94], [2.28, 5.45, 47.79], [0.14, 6.98, 48.06], [-1.63, 2.04, 47.98], [-0.1, 4.22, 47.9], [0.69, 5.58, 47.42], [-3.69, 8.68, 47.39], [-3.91, 3.84, 47.66], [-7.72, 7.41, 47.66], [-2.65, 9.94, 47.26], [-5.58, 5.94, 47.14], [-5.12, 8.99, 46.62], [-3.01, 7.4, 46.63], [0.5, 5.65, 45.79], [-0.53, 8.49, 45.52], [-4.77, 11.52, 45.63], [-2.18, 5.07, 45.78], [1.07, 2.79, 45.52], [-1.79, 2.1, 45.4], [-4.59, 5.09, 44.42], [-6.74, 6.63, 44.41], [-4.16, 7.96, 44.21], [-2.67, 10.13, 44.02], [-6.07, 5.29, 43.73], [-1.7, 2.23, 43.76], [2.63, 3.76, 43.74], [-1.71, 6.83, 43.74], [-0.78, 3.55, 43.45], [0.73, 5.68, 43.23], [-3.2, 2.41, 43.09], [-1.04, 0.88, 43.1], [-5.98, 5.41, 42.1], [1.45, 2.08, 41.86], [-2.9, 5.16, 41.86], [-4.5, 10.9, 41.86], [-1.3, 8.64, 41.86], [-4.17, 7.98, 41.63], [1.74, 4.83, 40.63], [-0.41, 6.36, 40.62], [-2.18, 1.56, 40.49], [-0.67, 3.68, 40.27], [0.25, 5.01, 39.97], [-4.08, 8.1, 39.99], [-4.09, 3.48, 39.98], [0.26, 0.4, 39.98], [-3.16, 9.42, 39.69], [-5.99, 5.4, 39.47], [-5.57, 8.28, 39.33], [-3.41, 6.75, 39.34], [0.35, 5.13, 38.33], [-0.93, 7.95, 38.1], [3.43, 4.88, 38.1], [-2.52, 4.46, 38.1], [0.68, 2.21, 38.1], [2.15, 7.7, 37.87], [-4.98, 4.55, 36.87], [-7.14, 6.08, 36.86], [-4.55, 7.43, 36.73], [-3.04, 9.55, 36.51], [-6.48, 4.72, 36.19], [-2.09, 1.63, 36.23], [-6.42, 9.24, 35.98], [-2.13, 6.37, 36.26], [-1.15, 2.94, 35.86], [0.33, 5.23, 35.71], [0.75, 7.94, 35.62], [2.99, 6.41, 35.68], [-6.45, 4.88, 34.55], [0.91, 1.54, 34.47], [-3.33, 4.44, 34.64], [-4.91, 10.38, 34.36], [-1.62, 8.04, 34.19], [-3.76, 6.62, 33.38], [1.65, 5.21, 33.12], [-0.98, 5.71, 33.36], [2.1, 7.66, 31.86], [-0.2, 3.4, 32.35], [0.16, 4.98, 32.49], [-4.54, 7.49, 32.26], [-4.01, 3.29, 32.44], [-4.49, 11.97, 30.65], [-3.8, 8.95, 32.19], [-6.36, 4.53, 31.49], [-6.08, 7.81, 32.63], [-4.56, 6.53, 30.87], [0.23, 5.71, 30.97], [2.43, 3.75, 31.01], [-2.52, 4.97, 31.2]], "relaxed_positions_A": [[0.0, 6.2, 7.2], [-2.17, 7.69, 7.22], [-4.35, 9.34, 6.91], [-2.17, 9.21, 9.17], [-4.35, 4.67, 9.23], [-2.17, 6.14, 9.29], [-4.35, 6.16, 11.43], [-2.18, 7.69, 11.43], [-4.35, 3.08, 11.39], [-2.17, 9.22, 13.58], [-4.35, 10.76, 13.58], [-2.17, 6.15, 13.58], [-4.35, 6.15, 15.75], [-2.17, 7.69, 15.75], [-4.35, 9.22, 15.75], [-2.17, 9.22, 17.93], [-4.35, 10.76, 17.93], [-2.17, 6.15, 17.93], [-4.35, 6.15, 20.1], [-2.17, 7.69, 20.1], [-4.35, 9.22, 20.1], [-2.17, 9.22, 22.28], [-4.35, 10.76, 22.28], [-2.17, 6.15, 22.28], [-4.35, 6.15, 24.45], [-2.17, 7.68, 24.45], [-4.35, 9.22, 24.44], [-2.13, 9.2, 26.6], [-4.36, 10.78, 26.58], [-2.18, 6.11, 26.61], [-4.42, 6.35, 28.88], [-2.13, 7.61, 28.7], [-4.21, 9.22, 28.64], [-4.35, 6.2, 7.2], [-6.52, 7.69, 7.22], [-0.0, 3.19, 6.91], [-6.52, 9.21, 9.17], [-4.35, 10.82, 9.23], [-6.52, 6.14, 9.29], [0.0, 0.01, 11.43], [-6.52, 7.69, 11.43], [-4.35, 9.23, 11.39], [-6.52, 9.22, 13.58], [0.0, 4.61, 13.58], [-6.52, 6.15, 13.58], [0.0, 0.0, 15.75], [-6.52, 7.69, 15.75], [0.0, 3.07, 15.75], [2.17, 3.07, 17.93], [0.0, 4.61, 17.93], [-6.52, 6.15, 17.93], [0.0, 0.0, 20.1], [-6.52, 7.69, 20.1], [0.0, 3.07, 20.1], [2.17, 3.07, 22.28], [0.0, 4.61, 22.28], [-6.52, 6.15, 22.28], [-0.01, 0.0, 24.45], [-6.53, 7.69, 24.43], [-0.02, 3.08, 24.45], [2.16, 3.07, 26.62], [-0.01, 4.63, 26.63], [-6.54, 6.1, 26.56], [-0.05, 0.14, 28.88], [-6.51, 7.68, 28.59], [-0.06, 3.08, 28.79], [0.0, 0.06, 7.2], [-2.17, 1.54, 7.22], [-4.35, 3.19, 6.91], [-2.17, 3.06, 9.17], [0.0, 4.67, 9.23], [2.17, 6.14, 9.29], [0.0, 6.16, 11.43], [-2.18, 1.54, 11.43], [0.0, 3.08, 11.39], [-2.17, 3.07, 13.58], [-4.35, 4.61, 13.58], [2.17, 6.15, 13.58], [0.0, 6.15, 15.75], [2.17, 7.69, 15.75], [-4.35, 3.07, 15.75], [-2.17, 3.07, 17.93], [-4.35, 4.61, 17.93], [2.17, 6.15, 17.93], [0.0, 6.15, 20.1], [2.17, 7.69, 20.1], [0.0, 9.22, 20.1], [-2.17, 3.07, 22.28], [-4.35, 4.61, 22.28], [2.17, 6.15, 22.28], [0.0, 6.14, 24.46], [2.16, 7.68, 24.45], [-4.34, 3.08, 24.43], [-2.22, 3.07, 26.66], [-4.36, 4.62, 26.61], [2.16, 6.12, 26.61], [0.01, 6.22, 28.94], [2.08, 7.7, 28.68], [-4.45, 3.19, 28.86], [-6.48, 9.22, 48.88], [-1.05, 8.78, 49.05], [-3.98, 8.35, 48.9], [2.32, 5.46, 47.75], [0.18, 6.99, 48.02], [-1.6, 2.05, 47.94], [-0.06, 4.24, 47.86], [0.73, 5.59, 47.38], [-3.66, 8.69, 47.35], [-3.88, 3.85, 47.62], [-7.69, 7.42, 47.62], [-2.62, 9.95, 47.22], [-5.54, 5.95, 47.1], [-5.08, 9.01, 46.58], [-2.97, 7.41, 46.59], [0.54, 5.66, 45.75], [-0.49, 8.5, 45.48], [-4.74, 11.54, 45.59], [-2.14, 5.08, 45.74], [1.1, 2.8, 45.49], [-1.76, 2.11, 45.36], [-4.55, 5.1, 44.38], [-6.7, 6.64, 44.37], [-4.13, 7.97, 44.17], [-2.63, 10.14, 43.98], [-6.04, 5.3, 43.69], [-1.67, 2.24, 43.72], [2.67, 3.77, 43.7], [-1.68, 6.85, 43.7], [-0.75, 3.57, 43.41], [0.76, 5.69, 43.19], [-3.16, 2.42, 43.05], [-1.0, 0.89, 43.06], [-5.94, 5.42, 42.06], [1.48, 2.09, 41.82], [-2.86, 5.17, 41.82], [-4.46, 10.91, 41.82], [-1.26, 8.65, 41.82], [-4.13, 7.99, 41.59], [1.78, 4.84, 40.59], [-0.38, 6.37, 40.58], [-2.14, 1.57, 40.45], [-0.63, 3.69, 40.23], [0.29, 5.02, 39.93], [-4.04, 8.11, 39.95], [-4.05, 3.49, 39.94], [0.3, 0.41, 39.94], [-3.12, 9.43, 39.65], [-5.96, 5.41, 39.43], [-5.53, 8.29, 39.29], [-3.38, 6.76, 39.3], [0.38, 5.14, 38.29], [-0.89, 7.96, 38.06], [3.46, 4.89, 38.06], [-2.49, 4.48, 38.06], [0.71, 2.22, 38.06], [2.19, 7.71, 37.83], [-4.94, 4.56, 36.83], [-7.1, 6.09, 36.82], [-4.52, 7.44, 36.69], [-3.0, 9.56, 36.47], [-6.45, 4.74, 36.14], [-2.05, 1.65, 36.2], [-6.38, 9.26, 36.02], [-2.05, 6.38, 36.31], [-1.11, 2.96, 35.85], [0.36, 5.26, 35.68], [0.79, 7.97, 35.6], [3.03, 6.44, 35.65], [-6.44, 4.9, 34.51], [0.93, 1.58, 34.43], [-3.26, 4.48, 34.58], [-4.89, 10.38, 34.35], [-1.57, 8.08, 34.15], [-3.87, 6.8, 33.68], [1.61, 5.18, 33.16], [-1.03, 5.69, 33.35], [2.09, 7.61, 31.86], [-0.23, 3.38, 32.37], [0.13, 4.96, 32.5], [-4.5, 7.53, 32.38], [-3.99, 3.29, 32.47], [-4.5, 11.99, 30.7], [-3.75, 8.98, 32.25], [-6.37, 4.65, 31.57], [-6.08, 7.84, 32.59], [-4.4, 6.53, 31.02], [0.23, 5.71, 30.99], [2.43, 3.75, 31.0], [-2.46, 4.8, 31.02]], "largest_force_eV_per_A": 0.06}, "notes_on_the_results": {"warnings": ["Alone, the slab of NbRuSb has states deep in its gap, as a face that isn't fully reconstructed does. Its bare levels, the dipole and the work may therefore be far from a real surface's, and so may the line-up where the crystals hardly bond.", "The slab of Ba₃SiO₅ carries a field, by which its levels are put 0.19 eV lower at the interface than in its middle. The values are less sure for that.", "Ba₃SiO₅'s bare levels, and so the dipole, are those of its partly filled plane, and may be far from a real surface's. So may the line-up, where the crystals hardly bond.", "The joined cell has rearranged, moving an atom of O in Ba₃SiO₅ by 1.7 Å, and another search could end elsewhere."]}, "run_times": ["structure search with the learned potential PET-MAD and D3 (189 atoms): 596 s on 16 vCPUs (Intel Xeon).", "r²SCAN+rVV10 potentials and edges of a bulk crystal in our DFT code, 2 runs (3 to 18 atoms): 7 to 9 s each on 16 vCPUs (AMD EPYC, Intel Xeon).", "HSE06 band edges of a bulk crystal in our DFT code, 2 runs (3 to 18 atoms): 9 to 22 s each on 16 vCPUs (AMD EPYC, Intel Xeon).", "r²SCAN+rVV10 relaxation of a slab in our DFT code (189 atoms): 4,489 s on 16 vCPUs (Intel Xeon).", "r²SCAN+rVV10 single point of a slab in our DFT code (189 atoms): 3,061 s on 16 vCPUs (Intel Xeon).", "r²SCAN+rVV10 relaxation of a slab in our DFT code, 2 runs (90 to 99 atoms): 77 to 124 s each on 16 vCPUs (AMD EPYC, Intel Xeon).", "r²SCAN+rVV10 single point of a slab in our DFT code, 2 runs (90 to 99 atoms): 57 to 88 s each on 16 vCPUs (Intel Xeon)."]}